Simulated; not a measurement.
{"material": "Immm Rb₂PtS₂(011) on Imma Zn₂SnO₄(010) [spinel (110)]", "family": "junctions of semiconductors and insulators", "design": {"substrate": "Zn2SnO4", "film": "Rb2PtS2", "fit": 1}, "method": "One abrupt interface between two stoichiometric slabs in vacuum, at 0 K, with the film strained to the substrate. Indices are on the axes of each space group's standard setting. Each crystal was relaxed beforehand in r²SCAN+rVV10 in VASP. The learned potential PET-MAD ranked its faces and endings, and with D3 chose the arrangement, and but for magnetic metals and some other magnets set the film's thinning and inner displacements and each slab's far face, which DFT holds as they are. r²SCAN+rVV10 in our DFT code (PAW, 480 eV, dipole correction) relaxed up to 6 Å on each side of the interface, and the same atoms of each slab alone, for up to three pairs of endings. The values are those of the pair with the highest work of separation less the cost of its two cuts, which is the potential's less what the bare slabs gain in DFT. Band edges are those of the unstrained bulk crystals in HSE06, plus any spin–orbit shift from r²SCAN in VASP, lined up by the atoms' potentials in each slab's middle, and followed to the interface along any field there.", "check_against_measurements": {"summary": "The valence offsets were compared with published measurements on 103 pairs, whatever face was measured, and the conduction offsets on 40, many of them derived from measured gaps. They were 0.91 and 0.93 eV off (root mean square). Half of the valence offsets were within 0.38 eV, but 19 missed by over 1 eV, and the worst by 3.9 eV. Sorted afterwards, those with a face that is said to be made neutral by a partly filled plane, or with a warning of a field, did no better than predicting no change, and those with a gap of over 6 eV were about 1.2 eV off. The work and the dipole are unchecked. About a fifth of the library was added after this comparison: most of its magnets, ordered alloys and semimetals, every crystal of over 24 atoms, and those with Pr, Nd or a noble gas.", "properties": {"valence offset": {"bar": "missed, with a mean error in a change of 0.92 eV, against a bar of 0.35 and 1.76 for predicting no change", "least_change_taken_as_resolved": "0.95 eV"}, "conduction offset": {"bar": "missed, with a mean error in a change of 0.70 eV, against a bar of 0.35 and 1.42 for predicting no change", "least_change_taken_as_resolved": "0.95 eV"}}}, "known_limit": "Our DFT code often warns that a k-mesh, which is shifted off Γ, lacks the crystal's symmetry. For 107 bulk crystals with that warning, the HSE06 gaps were within 0.1 eV of VASP's. Its effect on the slabs is untested.", "warnings": ["Zn₂SnO₄ is a small ordered cell, which stands for a crystal whose mixed atoms are usually disordered. Its gap and band edges may differ from a random one's by a few tenths of an eV.", "Nothing tests how far the two crystals would react in time, or whether this interface could be grown. Other faces, endings or oxygen contents can give very different values."], "caution": "Some of these results are doubtful; see the notes after them.", "substrate": {"formula": "Zn2SnO4", "space_group": "Imma", "lattice_lengths_A": [5.984, 6.236, 8.66], "face": "(010)", "cells_in_the_ending": 1, "outer_planes_before_relaxing": "Sn₂O₄, Zn₄O₄ at 1.7 Å", "on_the_relaxed_bare_face": "each element's outermost atom lies at a depth of 0.0 Å for O, 0.2 Å for Sn and 1.5 Å for Zn", "hse06_gap_eV": 2.82, "r2scan_rvv10_gap_without_spin_orbit_coupling_eV": 1.53, "spin_orbit_coupling_included": true, "bare_ionisation_energy_eV": 7.07, "bare_electron_affinity_eV": 4.26}, "film": {"formula": "Rb2PtS2", "space_group": "Immm", "lattice_lengths_A": [3.641, 7.262, 9.792], "face": "(011)", "cells_in_the_ending": 1, "outer_planes_before_relaxing": "Rb, S at 0.6 Å, Pt at 1.8 Å", "on_the_relaxed_bare_face": "each element's outermost atom lies at a depth of 0.0 Å for Rb, 0.4 Å for S and 1.7 Å for Pt", "note": "The lattice lengths are the unstrained crystal's, and the bare levels the strained film's.", "hse06_gap_eV": 2.41, "r2scan_rvv10_gap_without_spin_orbit_coupling_eV": 1.5, "spin_orbit_coupling_included": true, "bare_ionisation_energy_eV": 3.15, "bare_electron_affinity_eV": 0.74}, "fit": "5 cells of Rb₂PtS₂(011) on 2 of Zn₂SnO₄(010), with [5-11] along [10-1], in 103.6 Å² and 324 atoms; the film is strained by −1.8% and −4.9% in the plane and +3.4% along its normal", "values": {"valence_offset_eV": 1.34, "conduction_offset_eV": 0.93, "work_of_separation_J_per_m2": 1.03, "shortest_distance_across_A": 2.59, "interface_dipole_eV": -2.58, "alignment": "staggered (type II), with the lower conduction edge in Zn₂SnO₄ and the higher valence edge in Rb₂PtS₂"}, "standard_errors": {}, "definitions": {"valence_offset_eV": "The film's valence edge less the substrate's.", "conduction_offset_eV": "The film's conduction edge less the substrate's.", "work_of_separation_J_per_m2": "The energy to part the interface into two relaxed slabs, with the film still strained.", "shortest_distance_across_A": "The shortest distance between an atom of the substrate and one of the film.", "interface_dipole_eV": "How far joining raises the film's levels against the substrate's, from where a common vacuum level puts them."}, "search": ["the learned potential PET-MAD, with D3's dispersion, relaxed 32 placings of 2 pairs of endings, and has a work of separation of 1.02 J/m² for this one", "Zn₂SnO₄ ends, before relaxing and in one cell of its face, in Sn₂O₄, Zn₄O₄ at 1.7 Å", "Rb₂PtS₂ ends, before relaxing and in one cell of its face, in Rb, S at 0.6 Å, Pt at 1.8 Å", "Zn₂SnO₄'s indices are on its ordered cell's axes, and its (010) is the (110) face of its parent spinel"], "other_endings": ["in the same DFT with Zn₂SnO₄ ending in Zn₄O₄, Sn₂O₄ at 1.6 Å, which ranks 0.40 J/m² behind: valence offset +2.11 eV, conduction offset +1.70 eV, dipole −1.88 eV and work of separation 0.63 J/m², with a bare ionisation energy of 7.14 eV for Zn₂SnO₄ and S–Zn nearest across (its joined cell's furthest atom, of Zn, moved 1.06 Å; less sure, for a field in a slab and charge in r²SCAN's own bands)"], "bonding": "shortest distance across 2.59 Å (S–Sn, the film's atom first); contacts within 1.17 times their covalent radii and 0.7 Å of both atoms' shortest: S–Sn 2.9 per nm² at 2.59–2.68 Å, Rb–O 13.5 per nm² at 2.64–3.31 Å, Rb–Zn 2.9 per nm² at 3.33–3.42 Å, Rb–Sn 1.0 per nm² at 3.33 Å", "structure": {"cell_A": [[5.984, 8.66, 0.0], [-5.984, 8.66, 0.0], [0.0, 0.0, 60.48]], "symbols": "Zn Zn Zn Zn O O O O O O Sn Sn O O Zn Zn Zn Zn O O O O O O Sn Sn O O Zn Zn Zn Zn O O O O O O Sn Sn O O Zn Zn Zn Zn O O O O O O Sn Sn O O Zn Zn Zn Zn O O O O O O Sn Sn O O Zn Zn Zn Zn O O O O O O Sn Sn O O Zn Zn Zn Zn O O O O O O Sn Sn O O Zn Zn Zn Zn O O O O O O Sn Sn O O Zn Zn Zn Zn O O O O O O Sn Sn O O Zn Zn Zn Zn O O O O O O Sn Sn O O Zn Zn Zn Zn O O O O O O Sn Sn O O Zn Zn Zn Zn O O O O O O Sn Sn O O Zn Zn Zn Zn O O O O O O Sn Sn O O Zn Zn Zn Zn O O O O O O Sn Sn O O Zn Zn Zn Zn O O O O O O Sn Sn O O Zn Zn Zn Zn O O O O O O Sn Sn O O Rb S Pt S Rb Rb S Pt S Rb Rb S Pt S Rb Rb S Pt S Rb Rb S Pt S Rb Rb S Pt S Rb Rb S Pt S Rb Rb S Pt S Rb Rb S Pt S Rb Rb S Pt S Rb Rb S Pt S Rb Rb S Pt S Rb Rb S Pt S Rb Rb S Pt S Rb Rb S Pt S Rb Rb S Pt S Rb Rb S Pt S Rb Rb S Pt S Rb Rb S Pt S Rb Rb S Pt S Rb", "substrate_atoms": 224, "positions_from_the_learned_potential_A": [[1.5, 6.5, 6.88], [-1.5, 15.15, 6.88], [0.0, 3.57, 7.08], [-2.99, 9.41, 7.08], [1.45, 8.42, 6.65], [1.54, 4.57, 6.65], [4.53, 8.42, 6.65], [-1.54, 13.23, 6.65], [2.99, 6.36, 8.2], [0.0, 6.63, 8.2], [-2.99, 12.95, 8.04], [0.0, 0.03, 8.04], [-2.99, 10.92, 8.22], [-0.0, 2.07, 8.22], [-1.5, 10.82, 9.74], [-4.49, 10.82, 9.74], [2.99, 7.51, 9.77], [0.0, 5.48, 9.77], [-1.6, 12.93, 9.69], [-1.39, 8.72, 9.68], [1.6, 4.27, 9.68], [-4.59, 8.72, 9.68], [-0.0, 2.04, 11.16], [-2.99, 10.95, 11.16], [0.0, 0.0, 11.24], [2.99, 4.33, 11.24], [0.0, 6.62, 11.35], [2.99, 6.37, 11.35], [1.5, 6.49, 12.8], [4.49, 6.49, 12.8], [0.0, 3.11, 12.8], [-2.99, 9.88, 12.8], [1.4, 8.65, 12.8], [1.59, 4.34, 12.8], [4.59, 8.65, 12.8], [-1.59, 13.0, 12.8], [2.99, 6.37, 14.26], [0.0, 15.28, 14.26], [2.99, 4.33, 14.36], [0.0, 8.66, 14.36], [-2.99, 10.95, 14.47], [0.0, 10.7, 14.47], [-1.5, 10.82, 15.92], [1.5, 2.16, 15.92], [2.99, 7.44, 15.92], [0.0, 5.55, 15.92], [-1.59, 12.98, 15.92], [-1.4, 8.67, 15.92], [1.59, 4.32, 15.92], [-4.59, 8.67, 15.92], [0.0, 2.04, 17.37], [-2.99, 10.95, 17.37], [0.0, 0.0, 17.48], [2.99, 4.33, 17.48], [0.0, 15.28, 17.59], [2.99, 6.37, 17.59], [1.5, 6.49, 19.04], [4.49, 6.49, 19.04], [0.0, 11.77, 19.04], [-2.99, 9.88, 19.04], [1.4, 8.65, 19.04], [1.59, 4.34, 19.04], [4.59, 8.65, 19.04], [-1.59, 13.0, 19.04], [2.99, 6.37, 20.49], [0.0, 15.28, 20.49], [2.99, 4.33, 20.6], [0.0, 0.0, 20.6], [-2.99, 10.95, 20.7], [0.0, 2.04, 20.7], [-1.5, 10.82, 22.16], [1.5, 2.16, 22.16], [2.99, 7.44, 22.16], [0.0, 5.55, 22.16], [-1.59, 12.98, 22.16], [-1.4, 8.67, 22.16], [1.59, 4.32, 22.16], [-4.59, 8.67, 22.16], [0.0, 2.04, 23.61], [-2.99, 10.95, 23.61], [0.0, 0.0, 23.72], [2.99, 4.33, 23.72], [0.0, 6.62, 23.82], [2.99, 6.37, 23.82], [1.52, 6.5, 25.22], [4.48, 6.5, 25.26], [-0.01, 3.08, 25.3], [-3.0, 9.87, 25.26], [1.42, 8.69, 25.28], [1.6, 4.3, 25.28], [4.56, 8.7, 25.27], [-1.58, 12.98, 25.26], [2.98, 6.28, 26.68], [-0.03, 15.35, 26.66], [-2.96, 12.9, 26.81], [5.91, 8.74, 26.83], [-3.0, 10.88, 26.97], [-0.0, 2.1, 27.07], [-1.49, 10.79, 28.43], [-4.43, 10.73, 28.55], [2.91, 7.32, 28.31], [0.36, 5.61, 28.14], [-1.44, 12.95, 28.29], [-1.51, 8.66, 28.3], [1.75, 4.31, 28.45], [-4.68, 8.6, 28.39], [0.0, 1.58, 30.0], [-2.92, 11.15, 29.87], [-0.21, 16.93, 29.86], [-2.64, 13.14, 29.91], [0.07, 15.02, 29.96], [2.99, 6.41, 30.04], [-4.49, 6.5, 6.88], [-1.5, 6.49, 6.88], [0.0, 12.23, 7.08], [2.99, 9.41, 7.08], [-4.53, 8.42, 6.65], [1.54, 13.23, 6.65], [-1.46, 8.42, 6.65], [-1.54, 4.57, 6.65], [-2.99, 6.36, 8.2], [0.0, 15.29, 8.2], [2.99, 12.95, 8.04], [0.0, 8.69, 8.04], [2.99, 10.92, 8.22], [-0.0, 10.72, 8.22], [4.49, 10.82, 9.74], [1.5, 10.82, 9.74], [-2.99, 7.51, 9.77], [0.0, 14.14, 9.77], [-1.6, 4.27, 9.69], [4.59, 8.72, 9.68], [1.6, 12.93, 9.68], [1.39, 8.72, 9.68], [-0.0, 10.7, 11.16], [2.99, 10.95, 11.16], [0.0, 8.66, 11.24], [-2.99, 4.33, 11.24], [0.0, 15.28, 11.35], [-2.99, 6.37, 11.35], [-4.49, 6.49, 12.8], [-1.5, 6.49, 12.8], [0.0, 11.77, 12.8], [2.99, 9.88, 12.8], [-4.59, 8.65, 12.8], [1.59, 13.0, 12.8], [-1.4, 8.65, 12.8], [-1.59, 4.34, 12.8], [-2.99, 6.37, 14.26], [0.0, 6.62, 14.26], [-2.99, 4.33, 14.36], [5.98, 8.66, 14.36], [2.99, 10.95, 14.47], [0.0, 2.04, 14.47], [4.49, 10.82, 15.92], [1.5, 10.82, 15.92], [-2.99, 7.44, 15.92], [0.0, 14.21, 15.92], [-1.59, 4.32, 15.92], [4.59, 8.67, 15.92], [1.59, 12.98, 15.92], [1.4, 8.67, 15.92], [0.0, 10.7, 17.37], [2.99, 10.95, 17.37], [0.0, 8.66, 17.48], [2.99, 12.99, 17.48], [0.0, 6.62, 17.59], [-2.99, 6.37, 17.59], [-4.49, 6.49, 19.04], [-1.5, 6.49, 19.04], [0.0, 3.11, 19.04], [2.99, 9.88, 19.04], [-4.59, 8.65, 19.04], [1.59, 13.0, 19.04], [-1.4, 8.65, 19.04], [-1.59, 4.34, 19.04], [-2.99, 6.37, 20.49], [0.0, 6.62, 20.49], [-2.99, 4.33, 20.6], [0.0, 8.66, 20.6], [2.99, 10.95, 20.7], [0.0, 10.7, 20.7], [-1.5, 2.16, 22.16], [1.5, 10.82, 22.16], [-2.99, 7.44, 22.16], [0.0, 14.21, 22.16], [-1.59, 4.32, 22.16], [4.59, 8.67, 22.16], [1.59, 12.98, 22.16], [1.4, 8.67, 22.16], [0.0, 10.7, 23.61], [2.99, 10.95, 23.61], [0.0, 8.66, 23.72], [-2.99, 4.33, 23.72], [0.0, 15.28, 23.82], [-2.99, 6.37, 23.82], [1.49, 15.15, 25.26], [-1.51, 6.49, 25.24], [0.03, 11.79, 25.23], [2.99, 9.96, 25.33], [-4.62, 8.7, 25.29], [1.63, 12.97, 25.3], [-1.4, 8.65, 25.26], [-1.6, 4.31, 25.29], [-3.0, 6.37, 26.66], [0.02, 6.66, 26.6], [-2.93, 4.35, 26.91], [0.0, 8.67, 26.8], [3.05, 10.93, 27.12], [-0.05, 10.69, 26.88], [-1.36, 2.42, 28.65], [1.37, 11.0, 28.26], [-3.12, 7.41, 28.28], [0.15, 14.2, 28.19], [-1.31, 4.53, 28.23], [4.44, 8.59, 28.38], [1.6, 12.95, 28.31], [1.26, 8.42, 28.47], [0.16, 10.46, 29.75], [3.62, 11.91, 30.24], [-0.31, 8.46, 29.89], [-1.75, 5.12, 30.19], [-0.08, 6.39, 29.99], [-2.94, 6.65, 30.02], [3.61, 7.44, 53.83], [0.93, 9.18, 53.32], [0.03, 7.45, 52.04], [5.05, 7.45, 50.77], [2.35, 9.18, 50.16], [-0.65, 7.45, 47.89], [2.63, 7.46, 47.32], [1.73, 9.19, 46.03], [0.82, 7.46, 44.74], [4.1, 7.46, 44.17], [1.09, 9.18, 41.86], [4.37, 9.19, 41.29], [3.46, 7.46, 40.0], [2.55, 9.19, 38.71], [-0.15, 7.46, 38.14], [2.88, 7.54, 35.77], [0.1, 9.27, 34.94], [5.36, 9.19, 34.18], [4.63, 7.7, 32.58], [2.68, 9.57, 30.97], [3.61, 10.91, 53.83], [0.93, 12.65, 53.32], [0.03, 10.91, 52.04], [-0.93, 2.25, 50.77], [2.35, 12.65, 50.16], [-0.65, 10.91, 47.89], [2.63, 10.92, 47.32], [1.73, 12.65, 46.03], [0.82, 10.92, 44.74], [4.1, 10.93, 44.17], [1.09, 12.65, 41.86], [-1.62, 3.99, 41.29], [3.46, 10.92, 40.0], [2.55, 12.65, 38.71], [-0.15, 10.93, 38.14], [2.71, 10.93, 35.75], [-0.08, 12.56, 35.0], [-0.66, 3.98, 34.23], [4.4, 10.93, 33.07], [1.09, 12.75, 31.13], [-2.37, 5.71, 53.83], [-5.05, 7.45, 53.32], [0.03, 14.38, 52.04], [-0.93, 5.72, 50.77], [-3.64, 7.45, 50.16], [-0.65, 14.38, 47.89], [-3.35, 5.72, 47.32], [-4.26, 7.46, 46.03], [0.82, 14.39, 44.74], [-1.89, 5.73, 44.17], [-4.89, 7.45, 41.86], [-1.62, 7.46, 41.29], [-2.52, 5.72, 40.0], [-3.43, 7.46, 38.71], [-0.15, 14.39, 38.14], [-3.19, 5.6, 35.81], [0.2, 15.93, 35.28], [-0.8, 7.43, 33.84], [-1.68, 5.49, 32.83], [-4.11, 7.28, 32.29], [-2.37, 9.17, 53.83], [0.93, 2.26, 53.32], [0.03, 0.52, 52.04], [-0.93, 9.18, 50.77], [-3.64, 10.92, 50.16], [5.34, 9.18, 47.89], [-3.35, 9.19, 47.32], [-4.26, 10.92, 46.03], [-5.17, 9.19, 44.74], [-1.89, 9.19, 44.17], [1.09, 2.26, 41.86], [-1.62, 10.92, 41.29], [-2.52, 9.19, 40.0], [-3.43, 10.92, 38.71], [-0.15, 0.54, 38.14], [-3.08, 9.16, 35.84], [0.19, 2.24, 35.55], [-0.77, 10.9, 33.51], [-1.35, 9.0, 32.22], [-4.43, 10.83, 32.14], [-2.37, 12.64, 53.83], [0.93, 5.72, 53.32], [0.03, 3.99, 52.04], [-0.93, 12.65, 50.77], [2.35, 5.72, 50.16], [-0.65, 3.99, 47.89], [2.63, 3.99, 47.32], [1.73, 5.72, 46.03], [0.82, 3.99, 44.74], [-1.89, 12.66, 44.17], [1.09, 5.72, 41.86], [-1.62, 14.38, 41.29], [-2.52, 12.65, 40.0], [2.55, 5.73, 38.71], [-0.15, 4.0, 38.14], [2.8, 4.06, 35.77], [0.06, 5.9, 35.41], [-0.78, 14.42, 33.76], [-1.86, 12.78, 32.47], [1.63, 6.25, 32.33]], "relaxed_positions_A": [[1.5, 6.5, 6.88], [-1.5, 15.15, 6.88], [0.0, 3.57, 7.08], [-2.99, 9.41, 7.08], [1.45, 8.42, 6.65], [1.54, 4.57, 6.65], [4.53, 8.42, 6.65], [-1.54, 13.23, 6.65], [2.99, 6.36, 8.2], [0.0, 6.63, 8.2], [-2.99, 12.95, 8.04], [0.0, 0.03, 8.04], [-2.99, 10.92, 8.22], [-0.0, 2.07, 8.22], [-1.5, 10.82, 9.74], [-4.49, 10.82, 9.74], [2.99, 7.51, 9.77], [0.0, 5.48, 9.77], [-1.6, 12.93, 9.69], [-1.39, 8.72, 9.68], [1.6, 4.27, 9.68], [-4.59, 8.72, 9.68], [-0.0, 2.04, 11.16], [-2.99, 10.95, 11.16], [0.0, 0.0, 11.24], [2.99, 4.33, 11.24], [0.0, 6.62, 11.35], [2.99, 6.37, 11.35], [1.5, 6.49, 12.8], [4.49, 6.49, 12.8], [0.0, 3.11, 12.8], [-2.99, 9.88, 12.8], [1.4, 8.65, 12.8], [1.59, 4.34, 12.8], [4.59, 8.65, 12.8], [-1.59, 13.0, 12.8], [2.99, 6.37, 14.26], [0.0, 15.28, 14.26], [2.99, 4.33, 14.36], [0.0, 8.66, 14.36], [-2.99, 10.95, 14.47], [0.0, 10.7, 14.47], [-1.5, 10.82, 15.92], [1.5, 2.16, 15.92], [2.99, 7.44, 15.92], [0.0, 5.55, 15.92], [-1.59, 12.98, 15.92], [-1.4, 8.67, 15.92], [1.59, 4.32, 15.92], [-4.59, 8.67, 15.92], [0.0, 2.04, 17.37], [-2.99, 10.95, 17.37], [0.0, 0.0, 17.48], [2.99, 4.33, 17.48], [0.0, 15.28, 17.59], [2.99, 6.37, 17.59], [1.5, 6.49, 19.04], [4.49, 6.49, 19.04], [0.0, 11.77, 19.04], [-2.99, 9.88, 19.04], [1.4, 8.65, 19.04], [1.59, 4.34, 19.04], [4.59, 8.65, 19.04], [-1.59, 13.0, 19.04], [2.99, 6.37, 20.49], [0.0, 15.28, 20.49], [2.99, 4.33, 20.6], [0.0, 0.0, 20.6], [-2.99, 10.95, 20.7], [0.0, 2.04, 20.7], [-1.5, 10.82, 22.16], [1.5, 2.16, 22.16], [2.99, 7.44, 22.16], [0.0, 5.55, 22.16], [-1.59, 12.98, 22.16], [-1.4, 8.67, 22.16], [1.59, 4.32, 22.16], [-4.59, 8.67, 22.16], [0.0, 2.04, 23.61], [-2.99, 10.95, 23.61], [0.0, 0.0, 23.72], [2.99, 4.33, 23.72], [0.0, 6.62, 23.82], [2.99, 6.37, 23.82], [1.52, 6.5, 25.22], [4.48, 6.5, 25.26], [-0.01, 3.09, 25.31], [-3.0, 9.86, 25.26], [1.42, 8.69, 25.28], [1.6, 4.29, 25.28], [4.56, 8.7, 25.27], [-1.58, 12.98, 25.25], [2.98, 6.27, 26.68], [-0.04, 15.36, 26.65], [-2.96, 12.89, 26.81], [5.9, 8.74, 26.83], [-3.0, 10.88, 26.97], [-0.01, 2.1, 27.07], [-1.49, 10.78, 28.43], [-4.44, 10.72, 28.56], [2.91, 7.31, 28.31], [0.36, 5.6, 28.13], [-1.44, 12.95, 28.29], [-1.51, 8.65, 28.29], [1.74, 4.31, 28.45], [-4.69, 8.6, 28.39], [-0.0, 1.58, 30.01], [-2.92, 11.14, 29.88], [-0.22, 16.93, 29.87], [-2.64, 13.13, 29.9], [0.08, 15.02, 29.96], [3.01, 6.39, 30.03], [-4.49, 6.5, 6.88], [-1.5, 6.49, 6.88], [0.0, 12.23, 7.08], [2.99, 9.41, 7.08], [-4.53, 8.42, 6.65], [1.54, 13.23, 6.65], [-1.46, 8.42, 6.65], [-1.54, 4.57, 6.65], [-2.99, 6.36, 8.2], [0.0, 15.29, 8.2], [2.99, 12.95, 8.04], [0.0, 8.69, 8.04], [2.99, 10.92, 8.22], [-0.0, 10.72, 8.22], [4.49, 10.82, 9.74], [1.5, 10.82, 9.74], [-2.99, 7.51, 9.77], [0.0, 14.14, 9.77], [-1.6, 4.27, 9.69], [4.59, 8.72, 9.68], [1.6, 12.93, 9.68], [1.39, 8.72, 9.68], [-0.0, 10.7, 11.16], [2.99, 10.95, 11.16], [0.0, 8.66, 11.24], [-2.99, 4.33, 11.24], [0.0, 15.28, 11.35], [-2.99, 6.37, 11.35], [-4.49, 6.49, 12.8], [-1.5, 6.49, 12.8], [0.0, 11.77, 12.8], [2.99, 9.88, 12.8], [-4.59, 8.65, 12.8], [1.59, 13.0, 12.8], [-1.4, 8.65, 12.8], [-1.59, 4.34, 12.8], [-2.99, 6.37, 14.26], [0.0, 6.62, 14.26], [-2.99, 4.33, 14.36], [5.98, 8.66, 14.36], [2.99, 10.95, 14.47], [0.0, 2.04, 14.47], [4.49, 10.82, 15.92], [1.5, 10.82, 15.92], [-2.99, 7.44, 15.92], [0.0, 14.21, 15.92], [-1.59, 4.32, 15.92], [4.59, 8.67, 15.92], [1.59, 12.98, 15.92], [1.4, 8.67, 15.92], [0.0, 10.7, 17.37], [2.99, 10.95, 17.37], [0.0, 8.66, 17.48], [2.99, 12.99, 17.48], [0.0, 6.62, 17.59], [-2.99, 6.37, 17.59], [-4.49, 6.49, 19.04], [-1.5, 6.49, 19.04], [0.0, 3.11, 19.04], [2.99, 9.88, 19.04], [-4.59, 8.65, 19.04], [1.59, 13.0, 19.04], [-1.4, 8.65, 19.04], [-1.59, 4.34, 19.04], [-2.99, 6.37, 20.49], [0.0, 6.62, 20.49], [-2.99, 4.33, 20.6], [0.0, 8.66, 20.6], [2.99, 10.95, 20.7], [0.0, 10.7, 20.7], [-1.5, 2.16, 22.16], [1.5, 10.82, 22.16], [-2.99, 7.44, 22.16], [0.0, 14.21, 22.16], [-1.59, 4.32, 22.16], [4.59, 8.67, 22.16], [1.59, 12.98, 22.16], [1.4, 8.67, 22.16], [0.0, 10.7, 23.61], [2.99, 10.95, 23.61], [0.0, 8.66, 23.72], [-2.99, 4.33, 23.72], [0.0, 15.28, 23.82], [-2.99, 6.37, 23.82], [1.48, 15.15, 25.26], [-1.51, 6.49, 25.24], [0.03, 11.8, 25.23], [2.99, 9.96, 25.33], [-4.63, 8.7, 25.29], [1.63, 12.97, 25.29], [-1.4, 8.65, 25.26], [-1.6, 4.3, 25.28], [-3.01, 6.37, 26.66], [0.02, 6.66, 26.59], [-2.94, 4.34, 26.91], [0.01, 8.67, 26.81], [3.04, 10.94, 27.13], [-0.04, 10.69, 26.88], [-1.36, 2.43, 28.65], [1.36, 11.01, 28.27], [-3.13, 7.43, 28.26], [0.15, 14.2, 28.19], [-1.31, 4.54, 28.22], [4.43, 8.59, 28.38], [1.6, 12.96, 28.3], [1.26, 8.4, 28.47], [0.15, 10.45, 29.75], [3.62, 11.92, 30.24], [-0.32, 8.44, 29.9], [-1.76, 5.13, 30.18], [-0.07, 6.38, 29.98], [-2.91, 6.69, 30.02], [3.64, 7.45, 53.82], [0.95, 9.19, 53.31], [0.05, 7.45, 52.02], [5.08, 7.45, 50.76], [2.37, 9.19, 50.14], [-0.62, 7.46, 47.87], [2.66, 7.46, 47.31], [1.75, 9.19, 46.02], [0.84, 7.46, 44.73], [4.12, 7.47, 44.16], [1.11, 9.19, 41.84], [4.39, 9.19, 41.28], [3.49, 7.46, 39.99], [2.58, 9.19, 38.69], [-0.13, 7.47, 38.13], [2.94, 7.54, 35.76], [0.15, 9.27, 34.88], [5.38, 9.18, 34.16], [4.64, 7.7, 32.54], [2.65, 9.59, 30.98], [3.64, 10.91, 53.82], [0.95, 12.65, 53.31], [0.05, 10.92, 52.02], [-0.91, 2.26, 50.76], [2.37, 12.65, 50.14], [-0.62, 10.92, 47.87], [2.66, 10.92, 47.31], [1.75, 12.66, 46.02], [0.84, 10.93, 44.73], [4.12, 10.93, 44.16], [1.11, 12.65, 41.84], [-1.59, 4.0, 41.28], [3.49, 10.92, 39.99], [2.58, 12.66, 38.69], [-0.13, 10.93, 38.13], [2.75, 10.94, 35.78], [-0.12, 12.56, 35.01], [-0.66, 3.99, 34.22], [4.37, 10.92, 33.07], [1.09, 12.75, 31.13], [-2.34, 5.71, 53.82], [-5.03, 7.46, 53.31], [0.05, 14.38, 52.02], [-0.91, 5.72, 50.76], [-3.61, 7.46, 50.14], [-0.62, 14.38, 47.87], [-3.33, 5.73, 47.31], [-4.23, 7.46, 46.02], [0.84, 14.39, 44.73], [-1.86, 5.74, 44.16], [-4.87, 7.46, 41.84], [-1.59, 7.46, 41.28], [-2.5, 5.73, 39.99], [-3.4, 7.46, 38.69], [-0.13, 14.39, 38.13], [-3.14, 5.6, 35.82], [0.25, 15.92, 35.23], [-0.78, 7.45, 33.79], [-1.69, 5.5, 32.82], [-4.11, 7.32, 32.29], [-2.34, 9.18, 53.82], [0.95, 2.26, 53.31], [0.05, 0.53, 52.02], [-0.91, 9.19, 50.76], [-3.61, 10.92, 50.14], [5.36, 9.19, 47.87], [-3.33, 9.19, 47.31], [-4.23, 10.92, 46.02], [-5.14, 9.19, 44.73], [-1.86, 9.2, 44.16], [1.11, 2.26, 41.84], [-1.59, 10.92, 41.28], [-2.5, 9.19, 39.99], [-3.4, 10.93, 38.69], [-0.13, 0.54, 38.13], [-3.06, 9.17, 35.79], [0.18, 2.25, 35.55], [-0.76, 10.9, 33.5], [-1.38, 9.03, 32.18], [-4.46, 10.84, 32.15], [-2.34, 12.64, 53.82], [0.95, 5.72, 53.31], [0.05, 3.99, 52.02], [-0.91, 12.65, 50.76], [2.37, 5.72, 50.14], [-0.62, 3.99, 47.87], [2.66, 4.0, 47.31], [1.75, 5.73, 46.02], [0.84, 4.0, 44.73], [-1.86, 12.66, 44.16], [1.11, 5.72, 41.84], [-1.59, 14.39, 41.28], [-2.5, 12.66, 39.99], [2.58, 5.73, 38.69], [-0.13, 4.0, 38.13], [2.76, 4.07, 35.74], [0.09, 5.93, 35.37], [-0.77, 14.41, 33.73], [-1.87, 12.77, 32.45], [1.65, 6.22, 32.33]], "largest_force_eV_per_A": 0.058}, "notes_on_the_results": {"warnings": ["The joined cell has rearranged, moving an atom of Sn in Zn₂SnO₄ by 1.5 Å and an atom of Rb in Rb₂PtS₂ by 1.6 Å, and another search could end elsewhere."]}, "run_times": ["structure search with the learned potential PET-MAD and D3 (324 atoms): 2,010 s on 16 vCPUs (AMD EPYC).", "r²SCAN+rVV10 potentials and edges of a bulk crystal in our DFT code, 2 runs (5 to 14 atoms): 10 to 21 s each on 16 vCPUs (AMD EPYC, Intel Xeon).", "HSE06 band edges of a bulk crystal in our DFT code, 2 runs (5 to 14 atoms): 13 to 15 s each on 16 vCPUs (AMD EPYC).", "r²SCAN+rVV10 relaxation of a slab in our DFT code, 5 runs (100 to 324 atoms): 60 to 1,538 s each on 16 vCPUs (AMD EPYC, Intel Xeon).", "r²SCAN+rVV10 single point of a slab in our DFT code, 5 runs (100 to 324 atoms): 23 to 439 s each on 16 vCPUs (AMD EPYC, Intel Xeon)."]}